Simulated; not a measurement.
{"series": "Ordered monolayers: R = octyl; bare W(110); 4.04 molecules per nm²", "what_changes": "the head", "about": "These values are gathered from the members' own records, and the series may have further members that aren't given here. A pair of members is compared in the methods that have both. The methods disagree on it if two put it in opposite orders, each by more than any stated margin, and it's otherwise too close to tell if one is within that margin. Signs are counted likewise. A percentage is null where the mean size is within the margin. Agreement between methods doesn't show that they're right.", "quantities": [{"quantity": "the energy of the equation, per molecule, in eV", "methods_and_checks": ["Plane-wave PAW DFT in VASP 6.6.1, at 0 K with no vibrations. rev-vdW-DF2 relaxed the structures, and r²SCAN+rVV10, optB88-vdW and BEEF-vdW are single points on those. These calculations missed our marks against measured monolayers, as their changes of work function are off by 69 to 87%, mostly too negative, and their energies are unchecked. A second, harder search of 55 random layers found a packing over 0.1 eV lower for 3 of them, by up to 0.3 eV (16%). It moved their changes of work function, which depend strongly on the packing, by about 0.14 eV (12%) on average, and by up to 1.6 eV."], "members": [{"member": "R–COOH → RCOO* + ½ H₂", "note": "A carboxylate has bent over, and binds through its carbon too, with two single C–O bonds. Its dipole is unlike the upright form's.", "rev-vdW-DF2": -2.72, "r²SCAN+rVV10": -2.86, "optB88-vdW": -3.02, "BEEF-vdW": -2.2}, {"member": "R–NH₂ → RNH₂*", "rev-vdW-DF2": -1.73, "r²SCAN+rVV10": -1.83, "optB88-vdW": -1.98, "BEEF-vdW": -1.2}, {"member": "R–OH → RO* + ½ H₂", "rev-vdW-DF2": -2.16, "r²SCAN+rVV10": -2.26, "optB88-vdW": -2.43, "BEEF-vdW": -1.74}, {"member": "R–PO(OH)₂ → RPO₃* + H₂", "rev-vdW-DF2": -3.93, "r²SCAN+rVV10": -4.11, "optB88-vdW": -4.3, "BEEF-vdW": -3.48}, {"member": "R–PO(OH)₂ → RPO₃H* + ½ H₂", "rev-vdW-DF2": -3.3, "r²SCAN+rVV10": -3.52, "optB88-vdW": -3.63, "BEEF-vdW": -2.69}, {"member": "R–SH → RS* + ½ H₂", "rev-vdW-DF2": -2.99, "r²SCAN+rVV10": -3.15, "optB88-vdW": -3.15, "BEEF-vdW": -2.58}, {"member": "R–SO₃H → RSO₃* + ½ H₂", "rev-vdW-DF2": -3.02, "r²SCAN+rVV10": -3.26, "optB88-vdW": -3.36, "BEEF-vdW": -2.58}], "agreement": {"margin": 0.1, "all methods": {"on_each_member's_sign": {"agree": 7, "disagree": 0}, "on_each_pair's_order": {"agree": 20, "disagree": 0, "too_close_to_tell": 1}}, "r²SCAN+rVV10 against rev-vdW-DF2": {"on_each_member's_sign": {"agree": 7, "disagree": 0}, "on_each_pair's_order": {"agree": 20, "disagree": 0, "too_close_to_tell": 1}, "mean_difference": -0.163, "mean_absolute_difference_as_percent_of_the_mean_size": 5.7, "mean_absolute_difference_in_changes_between_members_as_percent_of_their_mean_size": 7.6}, "optB88-vdW against rev-vdW-DF2": {"on_each_member's_sign": {"agree": 7, "disagree": 0}, "on_each_pair's_order": {"agree": 20, "disagree": 0, "too_close_to_tell": 1}, "mean_difference": -0.289, "mean_absolute_difference_as_percent_of_the_mean_size": 10.2, "mean_absolute_difference_in_changes_between_members_as_percent_of_their_mean_size": 9.5}, "BEEF-vdW against rev-vdW-DF2": {"on_each_member's_sign": {"agree": 7, "disagree": 0}, "on_each_pair's_order": {"agree": 20, "disagree": 0, "too_close_to_tell": 1}, "mean_difference": 0.483, "mean_absolute_difference_as_percent_of_the_mean_size": 17.0, "mean_absolute_difference_in_changes_between_members_as_percent_of_their_mean_size": 9.8}}}, {"quantity": "the change of work function, in eV", "methods_and_checks": ["Plane-wave PAW DFT in VASP 6.6.1, at 0 K with no vibrations. rev-vdW-DF2 relaxed the structures, and r²SCAN+rVV10, optB88-vdW and BEEF-vdW are single points on those. These calculations missed our marks against measured monolayers, as their changes of work function are off by 69 to 87%, mostly too negative, and their energies are unchecked. A second, harder search of 55 random layers found a packing over 0.1 eV lower for 3 of them, by up to 0.3 eV (16%). It moved their changes of work function, which depend strongly on the packing, by about 0.14 eV (12%) on average, and by up to 1.6 eV."], "members": [{"member": "R–COOH → RCOO* + ½ H₂", "note": "A carboxylate has bent over, and binds through its carbon too, with two single C–O bonds. Its dipole is unlike the upright form's.", "rev-vdW-DF2": -1.55, "r²SCAN+rVV10": -1.68, "optB88-vdW": -1.49, "BEEF-vdW": -1.45}, {"member": "R–NH₂ → RNH₂*", "rev-vdW-DF2": -2.72, "r²SCAN+rVV10": -2.87, "optB88-vdW": -2.72, "BEEF-vdW": -2.71}, {"member": "R–OH → RO* + ½ H₂", "rev-vdW-DF2": -2.22, "r²SCAN+rVV10": -2.33, "optB88-vdW": -2.2, "BEEF-vdW": -2.16}, {"member": "R–PO(OH)₂ → RPO₃* + H₂", "rev-vdW-DF2": -1.68, "r²SCAN+rVV10": -1.73, "optB88-vdW": -1.61, "BEEF-vdW": -1.53}, {"member": "R–PO(OH)₂ → RPO₃H* + ½ H₂", "rev-vdW-DF2": -2.92, "r²SCAN+rVV10": -3.03, "optB88-vdW": -2.88, "BEEF-vdW": -2.8}, {"member": "R–SH → RS* + ½ H₂", "rev-vdW-DF2": -2.04, "r²SCAN+rVV10": -2.17, "optB88-vdW": -2.0, "BEEF-vdW": -1.94}, {"member": "R–SO₃H → RSO₃* + ½ H₂", "rev-vdW-DF2": -3.29, "r²SCAN+rVV10": -3.44, "optB88-vdW": -3.24, "BEEF-vdW": -3.17}], "agreement": {"margin": 0.3, "all methods": {"on_each_member's_sign": {"agree": 7, "disagree": 0}, "on_each_pair's_order": {"agree": 18, "disagree": 0, "too_close_to_tell": 3}}, "r²SCAN+rVV10 against rev-vdW-DF2": {"on_each_member's_sign": {"agree": 7, "disagree": 0}, "on_each_pair's_order": {"agree": 18, "disagree": 0, "too_close_to_tell": 3}, "mean_difference": -0.119, "mean_absolute_difference_as_percent_of_the_mean_size": 5.1, "mean_absolute_difference_in_changes_between_members_as_percent_of_their_mean_size": 4.8}, "optB88-vdW against rev-vdW-DF2": {"on_each_member's_sign": {"agree": 7, "disagree": 0}, "on_each_pair's_order": {"agree": 18, "disagree": 0, "too_close_to_tell": 3}, "mean_difference": 0.04, "mean_absolute_difference_as_percent_of_the_mean_size": 1.7, "mean_absolute_difference_in_changes_between_members_as_percent_of_their_mean_size": 3.6}, "BEEF-vdW against rev-vdW-DF2": {"on_each_member's_sign": {"agree": 7, "disagree": 0}, "on_each_pair's_order": {"agree": 18, "disagree": 0, "too_close_to_tell": 3}, "mean_difference": 0.0943, "mean_absolute_difference_as_percent_of_the_mean_size": 4.0, "mean_absolute_difference_in_changes_between_members_as_percent_of_their_mean_size": 6.7}}}]}